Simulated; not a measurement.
{"series": "Thermal ALD from TiI4 and SiH3CH3", "what_changes": "the film or its face", "about": "These values are gathered from the members' own records, and the series may have further members that aren't given here. A pair of members is compared in the methods that have both. The methods disagree on it if two put it in opposite orders, each by more than any stated margin, and it's otherwise too close to tell if one is within that margin. Signs are counted likewise. A percentage is null where the mean size is within the margin. Agreement between methods doesn't show that they're right.", "quantities": [{"quantity": "the width of the film's window of self-limited growth up to 400 °C, in K (25 for each temperature in it)", "methods_and_checks": ["Our own mean-field simulations of thermal ALD on one face of the film, every 25 °C from 50 to 650 °C, with rate constants from plane-wave DFT: rev-vdW-DF2's structures and vibrations, and each functional's single points. Doses are 10 Pa of the precursor for 2 s and 100 Pa of each co-reactant for 10 s. optB88-vdW is close kin to rev-vdW-DF2, and RPBE has no dispersion, which can give a molecule a false barrier to landing. The model has only the film's own surface and buries free carbon only where a quantity says so, so it can miss the decomposition that ends a real window. It assumes that by-products never return, so that an uphill cycle can run, that a dose of Si or B limits itself, and that just one layer of a compound film can react in a cycle, and mixes freely. It also assumes that H and a co-reactant's own species don't crowd the precursor's, though in DFT's layers they do. Many windows rest on that, so a note gives rev-vdW-DF2's value with shared crowding where it differs. Each cycle has its own list of steps, whose choice can change a carbon-bearing precursor's growth hundreds of times, and decide whether there is any. A full layer can jam, since a step's products need their whole size in it, which can give a false lack of growth. Growth can be very sensitive to those sizes: making one residue 7% smaller cut one cycle's a hundredfold, and giving fragments that differ only in H their own sizes, in place of one, moved some onsets by over 200 K, in several functionals alike. Growth counts as the film's where it's near its composition, the precursor doesn't go on depositing with its residues, and no one foreign solid stays favoured, with over one atom a nm² of its foreign elements on the face, through all the doses (in unlimited growth, the precursor's) of the last cycle, or of most of the last ones where they swing. One usually is after some dose, so a real film may be impure. Growth doesn't count as self-limited where a longer dose of the precursor, or of a co-reactant with Al or Zn, was found to raise the deposit steeply, to several layers. All four functionals put every checked deposition from a halide, a carbonyl or RuO4 too far uphill, by about half of its enthalpy's mean size, so a lack of growth, or etching, may be false even where they agree. This model missed our pass mark against published processes (70% of each outcome right, and temperatures within 50 K, better than guessing their median and 75% in order). So did an earlier version, whose cases guided its changes. It ran at its own doses, on flat faces, and is fitted to no case, but wasn't built blind to any. Growth counted, self-limited or not, at any temperature that the paper tried, unless one foreign solid stayed favoured. The figures are rev-vdW-DF2's. Its new cases are too few for a pass. Of 6 processes that grew the metal, it grew it in 3, but all of those are just old cases with one more dose. In 6 that grew an oxide or a nitride, it grew no metal, but nothing else either. For 7 precursors, its temperatures of decomposition were a mean 219 K from the published ones (42% of the absolute temperature; +162 K with its sign), or 120 K (23%; +40 K) if their carbon can become graphite, against 85 K for guessing their median. Many of the published ones are only upper bounds, and one is disputed. On the old cases, which are no test of the changes, it grew the metal in 19 of the 24 that did (RPBE in 4, and rev-vdW-DF2 in 2 if every adsorbate crowds every other), and wrongly in 3 of the 11 that didn't. It was off by 78 K (16%; +58 K) in 18 lowest reported temperatures of growth, against 47 K for guessing, and by 267 K (50%; +255 K) in 8 of decomposition, or 126 K (24%; +37 K) with graphite, against 86 K. Temperatures outside 50 to 650 °C count as those ends, and without graphite 9 of the 15 precursors didn't decompose below 650 °C. Most of the processes that grew the metal burn the ligands of Ru, Rh or Ir, and none confirms the model's growth from a chloride, or of a silicide or an aluminide. The model also missed our pass mark on published processes for Co, Cu, Ni, Pt, W and four nitrides, with no silicide or aluminide among them. They were listed beforehand, but the model was then changed after runs on closely related cycles, and a few weren't calculated. In rev-vdW-DF2 it grew the metal in 13 of 15 that did (7 if every adsorbate crowds every other, and 4 in RPBE), though two of those were only a Cu precursor's own decomposition. The count stayed at 13 until more of nitrogen's steps were added, which made it 14, but that came after these results had been seen, so the gain is no test. It grew the metal in just 2 of 12 more that had been set aside as poorer tests. It grew a conducting nitride in 2 of 10 that did, and only from 450 °C. Of 28 that gave an oxide, another nitride or nothing, it wrongly grew the conductor in 11 (4 with that crowding), and nothing in 14. With O₂ or O₃ as the only co-reactant, all 12 processes of Co, Cu, Ni and W really gave oxides, but it gave the metal in 7. It was off by a mean 122 K (23% of the absolute temperature; +89 K with its sign) in 11 lowest reported temperatures of growth, most of all on the nitrides, against 79 K for guessing their median. In 11 temperatures of decomposition, many only bounds and none on Cu or Ni, it was off by 264 K (51%; +264 K), or 135 K (26%; +84 K) with graphite, against 66 K. Those figures count as 650 °C the 2 that didn't grow below that, and the 7 that didn't decompose (1 with graphite)."], "members": [{"member": "C49-TiSi₂(021)", "rev-vdW-DF2": 0.0, "r²SCAN+rVV10": 0.0, "optB88-vdW": 0.0, "RPBE": 0.0}, {"member": "C54-TiSi₂(111)", "note": "Near or below the simulated amounts of Si*, DFT's layers rebuild the face or react, so their saturation is unsure, and a real face may go on reacting.", "rev-vdW-DF2": 0.0, "r²SCAN+rVV10": 0.0, "optB88-vdW": 0.0, "RPBE": 0.0}, {"member": "C54-TiSi₂(131)", "note": "Up to 400 °C the film is etched as TiI3 (which is assumed to be as volatile as TiBr3) in only some functionals (375 to 400 °C in RPBE), so that may be their error. Near or below the simulated amounts of Si*, DFT's layers rebuild the face or react, so their saturation is unsure, and a real face may go on reacting.", "rev-vdW-DF2": 0.0, "r²SCAN+rVV10": 0.0, "optB88-vdW": 0.0, "RPBE": 0.0}, {"member": "TiSi(210)", "rev-vdW-DF2": 0.0, "r²SCAN+rVV10": 0.0, "optB88-vdW": 0.0, "RPBE": 0.0}, {"member": "Ti₅Si₃(0001)", "note": "Near or below the simulated amounts of C*, DFT's layers rebuild the face or react, so their saturation is unsure, and a real face may go on reacting.", "rev-vdW-DF2": 0.0, "r²SCAN+rVV10": 0.0, "optB88-vdW": 0.0, "RPBE": 0.0}], "agreement": {"margin": 25.0, "all methods but RPBE": {"on_each_member's_sign": {"agree": 0, "disagree": 0, "too_close_to_tell": 5}, "on_each_pair's_order": {"agree": 0, "disagree": 0, "too_close_to_tell": 10}}, "all methods": {"on_each_member's_sign": {"agree": 0, "disagree": 0, "too_close_to_tell": 5}, "on_each_pair's_order": {"agree": 0, "disagree": 0, "too_close_to_tell": 10}}, "r²SCAN+rVV10 against rev-vdW-DF2": {"on_each_member's_sign": {"agree": 0, "disagree": 0, "too_close_to_tell": 5}, "on_each_pair's_order": {"agree": 0, "disagree": 0, "too_close_to_tell": 10}, "mean_difference": 0.0, "mean_absolute_difference_as_percent_of_the_mean_size": null, "mean_absolute_difference_in_changes_between_members_as_percent_of_their_mean_size": null}, "optB88-vdW against rev-vdW-DF2": {"on_each_member's_sign": {"agree": 0, "disagree": 0, "too_close_to_tell": 5}, "on_each_pair's_order": {"agree": 0, "disagree": 0, "too_close_to_tell": 10}, "mean_difference": 0.0, "mean_absolute_difference_as_percent_of_the_mean_size": null, "mean_absolute_difference_in_changes_between_members_as_percent_of_their_mean_size": null}, "RPBE against rev-vdW-DF2": {"on_each_member's_sign": {"agree": 0, "disagree": 0, "too_close_to_tell": 5}, "on_each_pair's_order": {"agree": 0, "disagree": 0, "too_close_to_tell": 10}, "mean_difference": 0.0, "mean_absolute_difference_as_percent_of_the_mean_size": null, "mean_absolute_difference_in_changes_between_members_as_percent_of_their_mean_size": null}}}]}